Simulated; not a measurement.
{"material": "amorphous Si₄₁Al₃₆Y₂₃ oxynitride with 39% N", "family": "silicate, aluminate and oxynitride glasses", "design": {"Al": 36, "Mg": 0, "Sr": 0, "La": 0, "Y": 23, "Sc": 0, "Ta": 0, "Ti": 0, "nitrogen": 39}, "nominal_atomic_percent": {"Si": 16.89, "Al": 14.83, "Y": 9.48, "O": 35.86, "N": 22.93}, "method": "One small cell of this glass, which a learned potential quenched from the melt. r²SCAN in the DFT code relaxed the atoms without spin, in a cell whose volume the potential had set, and HSE06 was run on the result. A gap lies between a cell's highest filled and lowest empty levels at Γ, so tail and defect states count. The formation energy is from the elements' crystals and O₂ and N₂ molecules, with no correction. The quench is many orders of magnitude faster than any real melt's, and the glass has no hydrogen or pores, so a deposited film may be denser or lighter. This composition may crystallise, unmix or lose nitrogen when it is really melted.", "check_against_measurements": "None of these values has been checked against measurements.", "atoms_in_the_cell": {"Al": 12, "N": 18, "O": 29, "Si": 13, "Y": 8}, "shows_crystalline_order": false, "formation_energy_ev_per_atom": -2.454, "r2scan_gap_ev": 3.533, "hse06_gap_ev": 4.407, "relaxation": {"converged": true, "steps": 7, "energy_change_ev": -0.105, "largest_force_left_ev_per_angstrom": 0.058}, "structure_from_the_learned_potential": {"cubic_cell_side_angstrom": 9.955, "positions_angstrom": {"Al": [[6.175, 6.943, 4.475], [5.934, 7.263, 9.776], [1.178, 5.314, 9.279], [0.653, 2.941, 8.091], [3.636, 8.844, 7.26], [5.804, 1.345, 7.183], [0.413, 1.941, 4.373], [8.827, 6.624, 8.437], [2.895, 1.591, 2.37], [0.859, 8.977, 9.106], [1.466, 6.92, 6.641], [1.552, 0.324, 6.84]], "N": [[8.895, 2.37, 8.45], [3.642, 3.499, 5.427], [6.306, 3.06, 6.484], [9.198, 5.871, 2.147], [2.155, 8.584, 6.096], [4.219, 0.661, 6.533], [4.623, 7.33, 7.601], [2.207, 6.113, 8.088], [2.655, 8.997, 8.891], [7.002, 6.384, 8.401], [1.64, 5.96, 1.012], [5.302, 9.029, 9.937], [5.75, 1.752, 9.004], [4.396, 6.08, 0.094], [3.987, 1.19, 3.748], [6.889, 0.779, 1.672], [9.888, 9.724, 7.576], [5.686, 5.634, 5.756]], "O": [[6.82, 7.87, 6.018], [7.672, 7.847, 3.602], [3.252, 8.126, 1.522], [9.845, 7.565, 9.767], [4.881, 8.106, 4.084], [7.663, 9.867, 9.091], [0.67, 8.25, 2.322], [9.475, 0.332, 4.295], [1.811, 1.403, 5.413], [3.24, 3.201, 1.672], [2.026, 5.924, 5.221], [1.226, 3.651, 4.101], [4.47, 4.489, 7.903], [8.863, 2.572, 2.09], [9.647, 7.039, 6.9], [1.483, 3.602, 9.582], [3.335, 0.722, 0.902], [6.695, 2.526, 3.74], [3.584, 5.93, 2.801], [7.047, 0.773, 5.752], [1.11, 3.914, 6.703], [6.511, 5.718, 3.162], [8.925, 2.726, 5.168], [9.398, 5.064, 8.972], [1.163, 1.564, 2.668], [0.094, 0.352, 0.082], [7.12, 7.235, 1.083], [6.458, 3.54, 1.273], [1.918, 1.667, 8.002]], "Si": [[6.099, 6.771, 7.0], [3.829, 6.035, 8.406], [3.488, 1.649, 5.292], [7.387, 2.387, 5.312], [0.3, 6.949, 1.419], [7.708, 6.6, 2.426], [3.26, 6.46, 1.289], [6.336, 0.428, 0.013], [5.015, 4.2, 6.313], [1.989, 4.274, 5.415], [9.038, 0.743, 8.718], [3.65, 9.188, 0.282], [7.266, 2.396, 2.101]], "Y": [[8.767, 8.857, 5.744], [3.472, 2.46, 9.382], [5.863, 0.046, 3.763], [0.729, 3.894, 1.951], [2.754, 7.792, 3.937], [9.377, 0.155, 2.144], [7.253, 3.755, 8.926], [4.878, 4.15, 2.86]]}}, "structure_relaxed_by_dft": {"cubic_cell_side_angstrom": 9.955, "positions_angstrom": {"Al": [[6.203, 6.944, 4.461], [5.961, 7.283, 9.753], [1.225, 5.296, 9.278], [0.558, 3.008, 8.101], [3.614, 8.855, 7.283], [5.78, 1.358, 7.177], [0.387, 1.948, 4.369], [8.855, 6.569, 8.41], [2.919, 1.607, 2.403], [0.84, 8.969, 9.092], [1.471, 6.902, 6.647], [1.525, 0.336, 6.835]], "N": [[8.829, 2.354, 8.457], [3.623, 3.499, 5.446], [6.28, 3.067, 6.466], [9.193, 5.851, 2.102], [2.146, 8.58, 6.106], [4.15, 0.7, 6.623], [4.668, 7.375, 7.639], [2.235, 6.142, 8.101], [2.652, 9.054, 8.915], [7.029, 6.365, 8.382], [1.667, 5.954, 1.012], [5.299, 9.039, 0.026], [5.741, 1.76, 9.004], [4.417, 6.117, 0.099], [4.003, 1.192, 3.786], [6.938, 0.803, 1.641], [9.866, 9.706, 7.564], [5.637, 5.664, 5.731]], "O": [[6.837, 7.852, 6.002], [7.691, 7.842, 3.589], [3.253, 8.12, 1.558], [9.858, 7.531, 9.744], [4.909, 8.116, 4.081], [7.624, 9.846, 9.037], [0.67, 8.229, 2.311], [9.47, 0.329, 4.3], [1.797, 1.407, 5.407], [3.255, 3.208, 1.702], [2.055, 5.925, 5.228], [1.218, 3.657, 4.108], [4.5, 4.524, 7.899], [8.897, 2.575, 2.165], [9.654, 7.011, 6.874], [1.485, 3.579, 9.597], [3.354, 0.719, 0.951], [6.707, 2.526, 3.726], [3.621, 5.932, 2.804], [6.992, 0.774, 5.732], [1.095, 3.964, 6.718], [6.528, 5.721, 3.143], [8.913, 2.698, 5.213], [9.464, 5.015, 8.907], [1.187, 1.547, 2.685], [0.059, 0.339, 0.063], [7.143, 7.278, 1.073], [6.494, 3.549, 1.29], [1.79, 1.691, 7.986]], "Si": [[6.111, 6.772, 6.994], [3.857, 6.065, 8.416], [3.472, 1.651, 5.328], [7.371, 2.381, 5.306], [0.315, 6.93, 1.402], [7.715, 6.606, 2.404], [3.279, 6.459, 1.294], [6.338, 0.437, 0.004], [5.001, 4.218, 6.302], [1.975, 4.276, 5.421], [9.008, 0.723, 8.706], [3.644, 9.183, 0.317], [7.305, 2.411, 2.108]], "Y": [[8.78, 8.827, 5.739], [3.388, 2.343, 9.328], [5.881, 0.036, 3.67], [0.743, 3.893, 1.946], [2.803, 7.777, 3.974], [9.397, 0.133, 2.152], [7.179, 3.737, 8.911], [4.902, 4.151, 2.86]]}}, "run_times": ["a learned potential's quench at 7 K/ps in LAMMPS, 4 melts to a run, 4 runs (398 atoms): 4,064 to 5,175 s each on 4 vCPUs (AMD EPYC).", "a learned potential's quench of 6 small cells in LAMMPS (80 atoms): 308 s on 4 vCPUs (AMD EPYC).", "r²SCAN relaxation, 6 runs (78 to 80 atoms): 30 to 66 s each on 16 vCPUs (Intel Xeon).", "r²SCAN single point, 6 runs (78 to 80 atoms): 6 to 21 s each on 16 vCPUs (AMD EPYC, Intel Xeon).", "HSE06 single point, 6 runs (78 to 80 atoms): 20 to 33 s each on 16 vCPUs (Intel Xeon)."]}